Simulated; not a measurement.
{"material": "amorphous Sb₂₁Se₇₉", "family": "chalcogenide glasses", "design": {"Ge": 0, "As": 0, "Sb": 21, "Si": 0, "Ga": 0, "chalcogens": {"Se": 100}}, "nominal_atomic_percent": {"Sb": 21, "Se": 79.0}, "method": "One small cell of this glass. Two learned potentials were used, both NEPs fitted to r²SCAN-D3. The second is the first, fitted further with 1,739 structures of Sb with S, Se or Te. The second quenched this cell from the melt, at the density of its own larger glasses. The first's quench, which is also among the runs, only gave the glass's own record its density. r²SCAN-D3 in the DFT code relaxed the atoms without spin, with the volume held, and HSE06 was run on the result. A gap lies between a cell's highest filled and lowest empty levels at Γ. The gap without tail states leaves about four orbitals per hundred atoms out of each band. The formation energy is from the elements' crystals, with no correction. The quench is many orders of magnitude faster than any real melt's, and the glass has no hydrogen or pores, so a deposited film may be denser or lighter. This composition may crystallise or unmix when it is really melted. The potentials' structures are approximate, which can leave the gaps a little too narrow, and the second's haven't been compared with measurements. No glass with Sb and without Ge was compared with measurements.", "check_against_measurements": "None of these values has been checked against measurements.", "atoms_in_the_cell": {"Sb": 18, "Se": 65}, "shows_crystalline_order": false, "formation_energy_ev_per_atom": -0.048, "r2scan_gap_ev": null, "r2scan_gap_without_tail_states_ev": 1.549, "hse06_gap_ev": null, "hse06_gap_without_tail_states_ev": 2.064, "relaxation": {"converged": true, "largest_force_left_ev_per_angstrom": 0.049}, "structure_from_the_learned_potential": {"cubic_cell_side_angstrom": 13.777, "positions_angstrom": {"Sb": [[9.387, 2.007, 2.94], [9.138, 12.825, 5.055], [5.893, 4.218, 5.848], [10.849, 9.873, 11.84], [11.945, 13.491, 1.445], [10.092, 6.446, 0.65], [4.108, 1.101, 10.463], [2.638, 6.337, 5.982], [10.311, 0.085, 11.51], [1.702, 10.911, 7.912], [13.579, 2.139, 11.758], [2.618, 2.564, 0.718], [6.44, 8.427, 5.465], [4.353, 5.257, 9.268], [13.507, 8.121, 2.115], [5.583, 6.505, 13.176], [7.022, 1.929, 13.158], [1.211, 0.603, 5.865]], "Se": [[3.154, 1.918, 4.62], [5.172, 10.707, 5.318], [0.652, 5.217, 4.698], [2.428, 12.909, 2.356], [6.383, 3.159, 1.65], [3.719, 7.66, 0.852], [13.044, 11.698, 7.296], [1.839, 9.014, 4.965], [11.519, 10.89, 2.403], [5.599, 13.601, 0.067], [0.521, 2.454, 2.383], [10.91, 3.62, 6.307], [1.399, 11.72, 10.42], [3.013, 4.027, 7.437], [6.08, 1.708, 8.769], [13.758, 0.874, 9.437], [11.221, 5.289, 2.734], [9.573, 5.554, 6.299], [6.888, 5.478, 1.458], [0.911, 9.742, 11.624], [1.801, 4.73, 13.268], [12.387, 12.816, 12.664], [11.772, 4.473, 9.786], [9.137, 11.623, 10.993], [9.629, 3.422, 9.61], [13.221, 8.27, 8.982], [7.42, 8.392, 3.017], [8.764, 13.453, 7.595], [11.516, 0.302, 9.124], [7.438, 0.824, 4.204], [4.515, 5.796, 4.273], [11.136, 0.638, 4.422], [1.22, 5.931, 2.543], [9.408, 0.197, 1.034], [5.764, 10.247, 8.851], [8.858, 7.998, 11.904], [9.698, 10.271, 1.117], [6.462, 5.809, 7.835], [1.56, 10.466, 13.765], [1.727, 0.75, 12.865], [5.372, 12.888, 11.614], [3.086, 7.581, 9.129], [10.959, 8.496, 9.58], [8.623, 9.438, 6.531], [12.869, 7.948, 6.671], [11.535, 7.396, 3.695], [3.692, 9.74, 3.771], [10.168, 4.097, 13.197], [12.412, 2.584, 1.059], [8.11, 5.049, 4.533], [12.434, 7.327, 13.633], [12.328, 10.057, 5.756], [4.941, 3.034, 12.024], [8.607, 4.437, 11.452], [2.966, 13.111, 7.282], [4.61, 8.878, 10.367], [6.386, 13.484, 7.594], [7.779, 10.662, 2.48], [1.531, 4.011, 11.04], [0.795, 12.554, 3.989], [3.852, 9.874, 0.069], [4.222, 0.177, 3.465], [12.711, 4.327, 7.624], [7.884, 9.157, 8.744], [7.004, 8.713, 13.161]]}}, "structure_relaxed_by_dft": {"cubic_cell_side_angstrom": 13.777, "positions_angstrom": {"Sb": [[9.245, 2.191, 3.052], [9.203, 13.074, 5.117], [5.48, 3.981, 6.373], [10.916, 9.878, 11.789], [11.903, 0.022, 1.411], [10.147, 6.427, 0.669], [4.156, 1.092, 10.244], [2.22, 6.45, 5.391], [10.398, 0.107, 11.45], [1.614, 10.925, 7.989], [13.576, 2.321, 11.614], [3.197, 2.726, 0.151], [6.708, 8.188, 5.824], [3.994, 5.367, 9.451], [13.272, 8.386, 2.075], [5.638, 6.611, 12.752], [7.084, 1.794, 13.154], [1.374, 0.551, 5.748]], "Se": [[3.303, 1.741, 4.437], [5.481, 10.441, 5.28], [0.334, 3.932, 4.12], [2.352, 12.995, 2.258], [6.408, 3.239, 1.497], [4.275, 7.962, 0.724], [12.916, 11.543, 7.272], [2.058, 9.049, 4.844], [11.78, 10.657, 2.073], [5.423, 13.698, 0.06], [0.637, 2.292, 2.491], [10.684, 3.939, 6.519], [0.918, 11.891, 10.317], [3.008, 3.71, 7.803], [6.276, 1.694, 8.687], [0.102, 1.085, 9.342], [11.148, 5.285, 2.794], [9.407, 5.966, 6.21], [6.858, 5.522, 1.077], [0.694, 9.843, 11.535], [1.85, 4.877, 13.301], [12.459, 13.011, 12.704], [11.682, 4.338, 10.135], [9.224, 11.67, 10.902], [9.62, 3.248, 9.871], [13.354, 8.215, 8.827], [7.767, 7.96, 3.458], [9.009, 13.335, 7.736], [11.569, 0.698, 9.044], [7.383, 1.03, 4.467], [4.602, 5.887, 4.694], [11.118, 0.978, 4.522], [1.234, 5.828, 3.019], [9.308, 0.21, 1.219], [5.346, 10.484, 9.173], [9.171, 7.871, 11.708], [9.655, 10.117, 1.188], [6.378, 5.338, 8.4], [1.69, 10.512, 13.539], [1.894, 0.968, 12.641], [5.497, 12.969, 11.588], [3.029, 7.558, 8.344], [11.09, 8.434, 9.618], [8.417, 9.789, 7.012], [12.754, 7.82, 6.641], [11.368, 7.46, 3.632], [3.974, 9.67, 3.676], [10.022, 4.044, 13.314], [12.52, 2.593, 1.064], [7.851, 4.856, 4.893], [12.55, 7.262, 13.66], [12.407, 10.049, 5.583], [4.983, 3.037, 11.863], [8.467, 4.494, 11.53], [3.008, 13.048, 7.293], [3.905, 8.925, 10.102], [6.664, 13.292, 7.801], [7.964, 10.246, 2.79], [1.241, 4.454, 11.067], [1.018, 12.31, 4.063], [3.994, 10.069, 13.467], [4.288, 13.633, 3.386], [12.481, 4.44, 7.777], [7.43, 9.301, 9.069], [7.266, 8.604, 12.981]]}}, "notes_on_the_results": {"why_null": "Values of r2scan_gap_ev and hse06_gap_ev that aren't known to be sound are left out."}, "run_times": ["the first learned potential's quench at 0.5 K/ps in LAMMPS, 4 melts to a run, 4 runs (400 atoms): 5,734 to 6,697 s each on 4 vCPUs (AMD EPYC).", "the second learned potential's quench at 0.5 K/ps in LAMMPS, 16 melts to a run: 6,001 s on 16 vCPUs (AMD EPYC).", "the second learned potential's quench of small cells in LAMMPS, 6 cells to a run: 129 s on 8 vCPUs (AMD EPYC).", "r²SCAN-D3 relaxation of the atoms in the DFT code, 6 cells to a run: 391 s on 16 vCPUs (AMD EPYC).", "HSE06 single point, 6 cells to a run: 389 s on 16 vCPUs (Intel Xeon).", "r²SCAN-D3 single point, 6 cells to a run: 84 s on 16 vCPUs (Intel Xeon)."]}